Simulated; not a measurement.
{"film": "amorphous In–Zn oxide (In:Zn = 1:1)", "defect": "one added O", "series": "Added O atoms in amorphous In–Zn oxide (In:Zn = 1:1), from site to site", "method": "Plane-wave PAW DFT in our DFT code, at the one k-point (¼, ¼, ¼) and at the film's own fixed lattice. r²SCAN found the structures, with the middle of a smooth cutoff at 330 eV in the searches and then at 540 eV. HSE06, DD-PBE0 and HISS are single points at those structures, at 510 eV. DD-PBE0 has 1/ε∞ = 0.248 of exact exchange, by the film's calculated ε∞, and HISS is a double range-separated hybrid. An even number of electrons was relaxed without spin, and then tested for a lower magnetic state in r²SCAN, but in the hybrids only at a peroxide's saddles with a narrow gap. \"HSE06, relaxed\" is no single point, but has each structure converged again in HSE06. At each charge DFT relaxed starting structures about the site. Where a first round of those gave a form of the wanted sort, with an even number of electrons, a learned potential proposed more. The lowest form of that sort was taken, which needn't be the lowest in the cell. Where hops were searched, it then settled, step by step, into any lower minimum that it reaches with its charge kept, either over less than 0.2 eV or, if that minimum is no hop away, by a way no higher than its lowest hop. The film wasn't annealed about it. At −2 the added O is an oxide ion like the rest, and is taken to be the one that is left over when all O are matched to the perfect film's sites by the least movement. At 0 two O are bonded, as a peroxide. The first starts lay within about 3.5 Å of the chosen O, and were followed wherever they relaxed to. The charge −1, which has one hole within 4.2 Å of the added O, was searched from their forms. A single hole counts as trapped if two atoms have at least 0.45 of its spin in r²SCAN, by Hirshfeld's moments. r²SCAN tends to spread a hole, and to distort the film too little about it. It may find none where a hybrid would, and the hybrids' single points may bind one too weakly. That, or a missed form, would make the correlation energy U too low. So a hole was also relaxed in HSE06 directly, with the metals pushed back from one O near the defect, and the spin set there. It began from r²SCAN's lowest minimum, or from the form with no hole, and r²SCAN's starts may include its result. In \"HSE06, relaxed\", levels and comparisons between sites take the lower of the two forms, unless that hole went over 4.2 Å away. Where it's over 0.1 eV the lower, those comparisons leave out the other methods' values that involve this charge, as a film's means always do. They leave out those values in every method where HSE06's hole didn't stay at the defect, and r²SCAN's lies over 0.2 eV above one that spread or went elsewhere. A hop moves the defect by over 1.5 Å, or changes which anions are bonded to each other. It keeps its charge all the way, and in r²SCAN has a barrier back of at least 0.15 eV. Ways on which the charge leaves for a band weren't aimed at, and don't count. An oxide ion often moves by pushing on the next, so any O within 3 Å of it may make that move. But where the spare's own place moves no more than 1.5 Å, it's called a rearrangement, and isn't ranked among the ion's hops. A peroxide's paths were searched without spin, so a lower one on which its two holes part would be missed. A hop's barrier is r²SCAN's highest saddle over the start, with no zero-point energy or correction for images. Where it has several, those within 0.1 eV of that one were tested too, and some lower ones, as where its prefactor is large. So was every saddle at which a peroxide's bond is over 1.6 Å long, or shared with a third O, as the hybrids raise those. Its rate adds the waiting time over any of them that lengthens the wait by a quarter or more in some method. An untested one may still be the slowest. A rate is along that one way, and counts no time in any minimum but the start. A hop's end may fall further. A single hop may be undone, so these aren't the activation energies of diffusion. Climbing-image nudged elastic bands (NEBs) ran towards the likeliest neighbouring minima. A saddle was sought at each hump, and any that converged was relaxed down both sides, until saddles, or NEBs with no hump, joined the two ends, or a few rounds had run. The lowest hops found are given, with each sort of end in turn. Rates are from harmonic transition-state theory with quantum modes and no thermal expansion, times Skodje and Truhlar's tunnelling factor for a parabolic barrier. A prefactor is one saddle's rate divided by exp(−barrier/kT), so it includes the zero-point energy, which the barrier leaves out. Every method's rate has r²SCAN's prefactor, in which any other mode within 15 cm⁻¹ of zero counts as 15. The modes are the whole cell's, at the lower cutoff. Structures and charges are r²SCAN's. A way that was still unjoined after a few rounds of NEBs was dropped, unless those put it under every joined hop, in which case more were run. In, Ga and Zn count as bonded to O, F or N within 2.65, 2.35 and 2.5 Å, and to Cl within 0.35 more. Two anions are bonded within 2.1 Å, or 2.3 with Cl. A metal's count of O leaves out an added O₂. Its bond to O is broken or made if it passes that length by 0.15 Å on both sides.", "film's_making": "The film is modelled by 7 cubic, periodic and stoichiometric cells of 162 atoms, with no surface and no hydrogen of their own. A learned potential cooled each from a melt, at 10 K/ps from 1,900 to 700 K, at no pressure. 5 more of this film's cells were dropped for beginning to crystallise. r²SCAN relaxed the cells to zero pressure, though a cube keeps a shear stress of about 1 GPa, and aged them: it put a vacancy (neutral, and +2) or a proton at each O, or a hydride beside each metal atom, relaxed, undid that and relaxed again, and kept any form that was over 0.04 eV lower with no O–O or metal–metal bond. A wider search can still find lower ones. A sputtered or ALD film isn't made so, and its structure may differ.", "known_errors": "At 14 sites of seven such defects in two compositions, r²SCAN's search was repeated with about twice the starts and paths. Two, of F and Cl in an O's place, found lower starts and hadn't ended. Of the others' 14 lowest barriers, eight stayed within 0.05 eV, and six fell, by 3 to 23%, so a lower hop is often missed. Converged again in cells four times as large, in r²SCAN at the lower cutoff, 13 barriers moved by 0.06 eV (root mean square; 4% of their mean), and one of them by about 20%. Another, which moves 26 atoms, didn't converge there. At the same structures, 94 r²SCAN barriers, none of them O₂'s, differed in VASP by 0.05 eV (root mean square; 4% of their mean), and the oxide ion's by 9%. Against the RPA at the same structures, 131 barriers of F, Cl, N₂ and the oxide ion differed by 8% in r²SCAN, 4% in HSE06, 5% in DD-PBE0 and 14% in HISS (root mean squares, over their mean of 1.3 eV). But 31 of a peroxide were on average 5% under the RPA's in r²SCAN, and 28% over it in HSE06, 33% in DD-PBE0 and 55% in HISS. These defects' prefactors weren't tested, and nor was the harmonic approximation.", "lab_check": "We know of no measured barrier or rate that is surely this defect's, so these values are unchecked.", "cell": {"atoms": "In36 Zn36 O90", "side_Å": 12.77, "film's_density_g/cm³": 6.32}, "site": "cell 2, site 135, an O that was chosen at random, apart from its cell's others", "charges": [{"charge": "−2", "start": {"it_is": "an oxide ion", "its_anions": [{"atom": "O", "its_metals_(and_how_many_O_each_has)": "Zn at 2.02 Å (5 O), Zn at 2.17 Å (5 O), In at 2.17 Å (6 O), In at 2.23 Å (5 O)", "Bader_charge_e": -1.29}]}, "other_charges'_lowest_forms,_with_electrons_at_the_conduction_edge": {"0": {"away_Å": 1.9, "over_this_start,_with_that_move_but_no_barrier_eV": {"r²SCAN": 0.81, "HSE06": 1.0, "DD-PBE0": 1.6, "HISS": 1.88}}, "−1": {"away_Å": 0.1, "over_this_start,_with_that_move_but_no_barrier_eV": {"r²SCAN": 0.45, "HSE06": 1.01, "DD-PBE0": 1.31, "HISS": 1.53}}}, "search": "22 relaxations at neighbouring places, 24 NEBs and 23 saddles, some of which may be the same", "hops": [{"hop": "the spare oxide ion moves on", "the_spare's_place_moves,_whichever_O_takes_it,_by_Å": 4.11, "saddles_on_the_way": 1, "film's_change": {"furthest_move": "O by 1.86 Å", "move_over_0.5_Å": "4 O, 2 In and 2 Zn", "bonds_broken": "1 In–O and 4 Zn–O", "bonds_made": "3 In–O and 3 Zn–O"}, "saddle": {"its_unstable_mode_moves_most": "O", "moving_O's_metals": "Zn at 1.85 Å (4 O), In at 2.11 Å (6 O), Zn at 2.21 Å (4 O), In at 2.41 Å (6 O)", "atoms_within_3.5_Å_of_the_moving_O_xyz": "O 0.00 0.00 0.00; Zn -0.94 -0.94 1.29; In -0.52 0.31 -2.02; Zn 0.89 2.02 0.07; In 2.08 -0.96 -0.72; O 1.81 1.08 -1.34; Zn -2.35 1.49 0.26; O 0.58 -1.65 -2.27; O 1.98 -1.66 1.39; O -2.81 -0.27 0.95; O 1.47 1.75 1.92; O -1.79 1.88 -1.55; O -1.05 0.13 2.95; Zn 2.01 -0.05 2.50", "imaginary_wavenumber_cm⁻¹": 38}, "end": {"it_is": "an oxide ion", "its_anions": [{"atom": "O", "its_metals_(and_how_many_O_each_has)": "Zn at 1.82 Å (4 O), In at 2.10 Å (6 O), In at 2.18 Å (6 O)", "Bader_charge_e": -1.26}]}, "end_over_the_start_eV": {"r²SCAN": 0.18, "HSE06": 0.2, "DD-PBE0": 0.19, "HISS": 0.2}, "barrier_eV": {"r²SCAN": 0.34, "HSE06": 0.35, "DD-PBE0": 0.34, "HISS": 0.36}, "barrier's_range_across_methods": {"eV": 0.02, "percent_of_their_mean": 6}, "zero-point_change_eV": -0.02, "rates": {"100 °C": {"prefactor_THz": 34.0, "log10_of_the_rate_per_second": {"r²SCAN": 8.9, "HSE06": 8.9, "DD-PBE0": 8.9, "HISS": 8.7}, "range_in_decades": 0.3}, "250 °C": {"prefactor_THz": 35.0, "log10_of_the_rate_per_second": {"r²SCAN": 10.3, "HSE06": 10.2, "DD-PBE0": 10.2, "HISS": 10.1}, "range_in_decades": 0.2}, "400 °C": {"prefactor_THz": 35.0, "log10_of_the_rate_per_second": {"r²SCAN": 11.0, "HSE06": 11.0, "DD-PBE0": 11.0, "HISS": 10.8}, "range_in_decades": 0.1}}}, {"hop": "the spare oxide ion moves on", "the_spare's_place_moves,_whichever_O_takes_it,_by_Å": 2.48, "saddles_on_the_way": 2, "film's_change": {"furthest_move": "O by 2.48 Å", "move_over_0.5_Å": "11 O, 1 In and 2 Zn", "bonds_broken": "2 In–O and 5 Zn–O", "bonds_made": "4 In–O and 6 Zn–O"}, "saddle": {"its_unstable_mode_moves_most": "O", "moving_O's_metals": "Zn at 1.96 Å (5 O), In at 2.07 Å (6 O)", "atoms_within_3.5_Å_of_the_moving_O_xyz": "O 0.00 0.00 0.00; Zn 0.77 0.13 -1.80; In 0.60 -1.97 0.15; In 1.94 2.08 0.40; O 1.23 1.39 2.20; O 1.13 2.18 -1.52; O 1.51 -1.74 -1.77; O 0.25 -1.94 2.22; Zn 1.66 -0.48 2.44; O -0.88 -0.04 -2.96; Zn -2.71 -1.51 0.02; O -2.04 2.32 -0.79; O -1.46 -2.68 -0.99; Zn -1.48 -1.19 2.65; O 2.67 -1.56 1.13; In -2.73 1.60 1.00; Zn -2.35 0.92 -2.16; O -2.91 -0.44 1.61", "imaginary_wavenumber_cm⁻¹": 110}, "end": {"it_is": "an oxide ion", "its_anions": [{"atom": "O", "its_metals_(and_how_many_O_each_has)": "Zn at 1.84 Å (4 O), In at 2.03 Å (5 O), In at 2.24 Å (5 O)", "Bader_charge_e": -1.24}]}, "end_over_the_start_eV": {"r²SCAN": -0.15, "HSE06": -0.2, "DD-PBE0": -0.2, "HISS": -0.32}, "barrier_eV": {"r²SCAN": 0.81, "HSE06": 0.79, "DD-PBE0": 0.79, "HISS": 0.81}, "barrier's_range_across_methods": {"eV": 0.03, "percent_of_their_mean": 3}, "zero-point_change_eV": 0.01, "rates": {"100 °C": {"prefactor_THz": 33.0, "log10_of_the_rate_per_second": {"HSE06": 2.9, "DD-PBE0": 2.8, "HISS": 2.5}, "range_in_decades": 0.4}, "250 °C": {"prefactor_THz": 36.0, "log10_of_the_rate_per_second": {"HSE06": 6.0, "DD-PBE0": 5.9, "HISS": 5.7}, "range_in_decades": 0.3}, "400 °C": {"prefactor_THz": 37.0, "log10_of_the_rate_per_second": {"HSE06": 7.7, "DD-PBE0": 7.6, "HISS": 7.5}, "range_in_decades": 0.2}}, "notes": ["At the saddle, in r²SCAN, the highest filled level lies over the conduction edge or within 0.3 eV of it, so in a larger cell the band may take its electrons.", "At the end, relaxing in HSE06 led to another structure, with a move of 1.0 Å, so that has no value.", "Much of the cell rearranges on the way, so its barrier and prefactor may depend strongly on the cell's size."]}], "barriers_of_the_other_hops_that_were_found,_in_r²SCAN_at_the_lower_cutoff_eV": [0.9, 1.53, 1.89], "notes": ["r²SCAN's search also met a minimum 0.15 eV under the start, with the defect 2.4 Å away and 14 of the atoms moved by over 0.5 Å. That may be a gain of the film's own.", "At the start, relaxing in HSE06 led to another structure, with a move of 0.7 Å, so that has no value."]}, {"charge": "0", "start": {"it_is": "a peroxide ion", "bonds": ["O–O at 1.509 Å"], "its_anions": [{"atom": "O", "its_metals_(and_how_many_O_each_has)": "Zn at 1.94 Å (5 O), In at 2.22 Å (5 O), Zn at 2.38 Å (5 O)", "Bader_charge_e": -0.71}, {"atom": "O", "its_metals_(and_how_many_O_each_has)": "Zn at 1.95 Å (5 O), In at 2.28 Å (6 O), Zn at 2.47 Å (5 O)", "Bader_charge_e": -0.73}]}, "other_charges'_lowest_forms,_with_electrons_at_the_conduction_edge": {"−1": {"away_Å": 2.0, "over_this_start,_with_that_move_but_no_barrier_eV": {"r²SCAN": -0.36, "HSE06": 0.0, "DD-PBE0": -0.29, "HISS": -0.35, "HSE06, relaxed": -0.23}}, "−2": {"away_Å": 1.9, "over_this_start,_with_that_move_but_no_barrier_eV": {"r²SCAN": -0.81, "HSE06": -1.0, "DD-PBE0": -1.6, "HISS": -1.88}}}, "search": "36 relaxations at neighbouring places, 9 NEBs and 13 saddles, some of which may be the same", "hops": [{"hop": "the O–O bond passes to another pair of O", "saddles_on_the_way": 1, "film's_change": {"furthest_move": "O by 1.36 Å", "move_over_0.5_Å": "1 O", "bonds_broken": "1 Zn–O", "bonds_made": "1 In–O"}, "saddle": {"its_unstable_mode_moves_most": "O", "bonds": ["O–O at 1.883 Å"], "its_anions": [{"atom": "O", "its_metals_(and_how_many_O_each_has)": "Zn at 2.01 Å (4 O), In at 2.19 Å (7 O), Zn at 2.24 Å (5 O), In at 2.29 Å (6 O)", "Bader_charge_e": -0.98}, {"atom": "O", "its_metals_(and_how_many_O_each_has)": "Zn at 2.15 Å (5 O), In at 2.15 Å (6 O), In at 2.46 Å (7 O), In at 2.63 Å (6 O)", "Bader_charge_e": -0.73}], "moving_O's_metals": "Zn at 2.15 Å (5 O), In at 2.15 Å (6 O), In at 2.46 Å (7 O), In at 2.63 Å (6 O)", "atoms_within_3.5_Å_of_the_moving_O_xyz": "O 0.00 0.00 0.00; O -1.16 0.55 1.38; O 1.34 -0.11 -1.67; Zn 1.86 -1.07 -0.06; In -2.06 -0.17 -0.61; In 0.87 0.89 2.12; In 0.60 1.92 -1.69; O 1.11 2.38 0.20; O -1.38 1.31 -2.05; O -1.88 -2.12 0.36; O 2.62 0.32 1.15; O 0.35 -1.22 2.73; Zn -1.45 -1.52 2.18; Zn -0.28 -3.11 -0.28; Zn 0.62 -1.39 -2.82; O 1.43 -2.93 0.52", "imaginary_wavenumber_cm⁻¹": 223}, "end": {"it_is": "a peroxide ion", "bonds": ["O–O at 1.512 Å"], "its_anions": [{"atom": "O", "its_metals_(and_how_many_O_each_has)": "Zn at 2.01 Å (4 O), In at 2.13 Å (7 O), Zn at 2.25 Å (5 O)", "Bader_charge_e": -0.76}, {"atom": "O", "its_metals_(and_how_many_O_each_has)": "In at 2.08 Å (5 O), In at 2.53 Å (7 O)", "Bader_charge_e": -0.68}]}, "end_over_the_start_eV": {"r²SCAN": 0.85, "HSE06": 0.86, "DD-PBE0": 0.86, "HISS": 0.82, "HSE06, relaxed": 0.84}, "barrier_eV": {"r²SCAN": 1.11, "HSE06": 1.57, "DD-PBE0": 1.58, "HISS": 1.89, "HSE06, relaxed": 1.54}, "barrier's_range_across_methods": {"eV": 0.78, "percent_of_their_mean": 51}, "zero-point_change_eV": -0.04, "rates": {"100 °C": {"prefactor_THz": 23.0, "log10_of_the_rate_per_second": {"r²SCAN": -1.6, "HSE06": -7.8, "DD-PBE0": -7.9, "HISS": -12.1, "HSE06, relaxed": -7.5}, "range_in_decades": 10.6}, "250 °C": {"prefactor_THz": 20.0, "log10_of_the_rate_per_second": {"r²SCAN": 2.6, "HSE06": -1.8, "DD-PBE0": -1.9, "HISS": -4.9, "HSE06, relaxed": -1.6}, "range_in_decades": 7.5}, "400 °C": {"prefactor_THz": 18.0, "log10_of_the_rate_per_second": {"r²SCAN": 5.0, "HSE06": 1.5, "DD-PBE0": 1.5, "HISS": -0.9, "HSE06, relaxed": 1.7}, "range_in_decades": 5.9}}}], "barriers_of_the_other_hops_that_were_found,_in_r²SCAN_at_the_lower_cutoff_eV": [2.25], "notes": ["r²SCAN's search found a way at about 1.05 eV on which its charge or spin doesn't stay in place, and which isn't counted.", "r²SCAN's search also met a minimum 0.32 eV under the start, with the defect 3.6 Å away and 4 of the atoms moved by over 0.5 Å.", "In r²SCAN, HSE06, DD-PBE0, HISS and relaxed HSE06, another charge's lowest form lies under the top of every hop that was found, so it may sooner change its charge in a film that has free electrons. Doing so in place may take more."]}], "note_on_the_runs": "A run of rough relaxations has up to four, with the time of all and the steps of the longest.", "run_times": ["rough r²SCAN relaxations of a search, in our DFT code, 15 runs (163 atoms): 377 to 2,028 s each on 4 vCPUs (AMD EPYC, Intel Xeon).", "rough r²SCAN bands, with their saddles and descents, in our DFT code, 33 runs (163 atoms): 214 to 5,476 s each on 4 vCPUs (AMD EPYC, AMD EPYC 9755, Intel Xeon).", "r²SCAN saddle search and single point, in our DFT code, 3 runs (163 atoms): 269 to 444 s each on 8 vCPUs (AMD EPYC 9755).", "single points in HSE06, DD-PBE0, HISS, with the search for lower states, in our DFT code, 6 runs (163 atoms): 36 to 57 s each on one H100.", "HSE06 saddle search and single point, in our DFT code, 3 runs (163 atoms): 29 to 47 s each on one H100.", "r²SCAN relaxation and single point, in our DFT code, 3 runs (163 atoms): 172 to 253 s each on 8 vCPUs (AMD EPYC, AMD EPYC 9755).", "HSE06 relaxation and single point, in our DFT code, 3 runs (163 atoms): 22 to 27 s each on one H100.", "the whole cell's rough r²SCAN force constants, by finite differences, in our DFT code, 5 runs (163 atoms): 165 to 191 s each on one H100."]}